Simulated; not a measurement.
{"formula": "YNi4Rh", "space_group": "Cmmm", "property": "magnetic ordering temperature, exchange couplings and magnons", "method": {"name": "r²SCAN linear response, with a classical Monte Carlo", "program": "The DFT code and UppASD 6.0.2"}, "notes": ["The spins are turned slightly, with all the electrons free to relax, and the energy is mapped on E = −Σ J e·e over pairs of unit vectors, so a positive J favours parallel spins.", "The Curie–Weiss temperature is much rougher than an ordering temperature, and can have the wrong sign where couplings compete.", "A coupling's neighbours are the number of such pairs that an atom of its first site has, on average.", "An element's sites are numbered as they come in the structure.", "The remaining notes are on the crystal's structure and ground state.", "r²SCAN can give a metal moments that are too large, or that the real one lacks, and can choose the wrong order."], "caution": "Some of these results are doubtful; see the notes after them.", "values": {"curie_temperature_K": 269, "mean_field_temperature_K": 385, "curie_weiss_temperature_K": 382, "model_keeps_the_order": true, "magnon_bandwidth_meV": 677, "spin_wave_stiffness_meV_Å2": 328, "exchange_stiffness_pJ_per_m": 3.4, "mean_spins_with_what_they_induce_μB": {"Ni1": 0.53, "Ni2": 0.42, "Rh": 0.29}, "chief_couplings": [{"pair": "Ni1–Ni1", "distance_Å": 2.4, "neighbours": 2, "J_meV": 18.0}, {"pair": "Ni1–Ni1", "distance_Å": 5.02, "neighbours": 2, "J_meV": -4.2}, {"pair": "Ni1–Ni1", "distance_Å": 5.02, "neighbours": 2, "J_meV": 0.3}, {"pair": "Ni1–Ni2", "distance_Å": 2.4, "neighbours": 4, "J_meV": 12.7}, {"pair": "Ni1–Ni2", "distance_Å": 4.43, "neighbours": 4, "J_meV": 2.7}, {"pair": "Ni1–Rh", "distance_Å": 2.51, "neighbours": 2, "J_meV": 11.3}, {"pair": "Ni2–Rh", "distance_Å": 2.53, "neighbours": 2, "J_meV": 8.4}, {"pair": "Ni2–Rh", "distance_Å": 4.21, "neighbours": 4, "J_meV": 1.2}, {"pair": "Ni2–Ni2", "distance_Å": 2.71, "neighbours": 2, "J_meV": 1.2}, {"pair": "Ni2–Ni2", "distance_Å": 3.15, "neighbours": 1, "J_meV": -1.9}]}, "structure": {"cell": {"a": 4.794, "b": 8.817, "c": 3.96}, "sites": [["Y", "2a", 0, 0, 0], ["Ni", "4f", 0.25, 0.25, 0.5], ["Ni", "4i", 0, 0.3212, 0], ["Rh", "2c", 0.5, 0, 0.5]], "relaxed_in": "r²SCAN", "starting_structure": "a guess, made by putting other elements into another crystal's structure, and relaxing or resizing it with learned potentials"}, "ground_state": {"method": "r²SCAN", "program": "dft", "energy_above_hull_meV_per_atom": 10, "magnetic_order": "ferromagnetic"}, "notes_on_the_results": {"notes": ["In this calculation it is a metal. The moment on Y (0.14 μB) counts as induced, and not as a spin. Induced moments are by Hirshfeld's partitioning.", "All of one atom's couplings add up to: Ni1 +120, Ni2 +85.4, Rh +73.1 meV. The model fades them out between 12 and 24 Å, and each sum is of the faded ones, though the chief couplings are given whole.", "In the model this order is stable against every small turn, so no spiral, canting or other order lies lower.", "Moments this small change their size as they turn, which the model leaves out, so the temperatures may be wrong by a factor of two or more.", "The magnons are from linear spin-wave theory without anisotropy. Their stiffness is the geometric mean of three principal values that run from 260 to 400 meV Å². The higher magnons would be broadened by the electrons' spin flips. The model holds these small moments at a fixed size, so its magnons may be far off.", "The response is on a k-mesh of 1,404 points, with a smearing of 0.1 eV.", "A metal's distant couplings converge slowly. In our test on 142 metals of up to 16 atoms, by the force theorem, a k-mesh 1.5 times as fine, with the couplings faded out by 36 Å, changed the mean-field temperature by a median 1%. It changed those stiffnesses and magnon speeds that we would give as values by a median 3%, and one in ten by over 14%, and it reversed the order's stability against small turns in 9 of the metals."]}, "run_times": {"this_property": ["r²SCAN single point (6 atoms, 160 k-points, spin-polarised, light settings): 7 s on 4 vCPUs (AMD EPYC).", "r²SCAN single point with exchange couplings (6 atoms, 1,404 k-points, spin-polarised): 22 min on 16 vCPUs (Intel Xeon).", "UppASD, classical Heisenberg Monte Carlo temperature scan with the model's ground state and spin waves (5 spins and 8,643 couplings per cell, supercells of some thousands of spins): 9.4 min on 4 vCPUs (AMD EPYC).", "Together these used 6.6 vCPU-hours."]}}